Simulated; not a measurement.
{"series": "Wet etching by peracetic acid with HF, as an oxidant, with 3 further water molecules: Ge–H, with H or SiH₃ on the centre", "what_changes": "the number of SiH₃ groups on the centre", "about": "These values are gathered from the members' own records, and the series may have further members that aren't given here. A pair of members is compared in the methods that have both. The methods disagree on it if two put it in opposite orders, each by more than any stated margin, and it's otherwise too close to tell if one is within that margin. Signs are counted likewise. A percentage is null where the mean size is within the margin. Agreement between methods doesn't show that they're right.", "quantities": [{"quantity": "the free-energy barrier at 25 °C, in kJ/mol, as the largest rise from the separate reactants, their complex or an intermediate", "methods_and_checks": ["Each cluster is a free molecule, whose name gives the bond that breaks after a dash, or as atoms 1 and 2 of its SMILES, and one step's rate isn't a film's etch rate. The functionals' values are def2-TZVPD single points by PySCF 2.15.1, in SMD water unless another continuum is named, on B3LYP-D4's structures, which a learned potential proposed, and with B3LYP-D4's vibrations. Any CCSD(T) is Psi4 1.11's DLPNO, with MP2's correction to the basis limit and ωB97M-V's solvation. The separate reactants are the cluster alone, and the etchant with its waters, each at 1 mol/L but for water, which is pure. Every method's barrier is along the path whose top is the lowest found by ωB97M-V, though it may start from a minimum beside that path, and every method's highest free energy is on that same path, which needn't be the lowest by the other methods. These calculations missed their check against measurements. ωB97M-V's barriers are 13 kJ/mol (17%) off on average for molecules in water, and order 49 of 53 clearly different pairs rightly, but its differences are about as far off as the measured ones are large. Against films' etch rates it's 27 kJ/mol (30%) off for Si, Ge and their compounds, and 44 (54%) too low for metals' oxides. It orders only 24 of 35 clear pairs of films rightly, and wrongly makes nitride faster than silica in dilute HF, and Ge slower than Si in H₂O₂.", "In our oxidations by peroxides, ωB97M-V is on average 14 kJ/mol (about 12% of the barrier) above CCSD(T) at 100 highest saddles whose O–O is over 1.7 Å, by up to 49, but on average level with it at 292 shorter ones. So a barrier with a long O–O is probably too high, and its choice between two mechanisms with unlike O–O lengths is unreliable.", "The products' complex is the lowest oxidised form that was found, which may lie further steps beyond the last saddle.", "The etchant's parts start together, and the cost of bringing them together from a dilute bath is left out."], "members": [{"member": "GeH₃–H", "note": "Oxidation in one step. Its zero leaves out the coming together of C₂H₄O₃ and HF from a dilute bath, whose free energy is +7 kJ/mol by ωB97M-V at 1 mol/L, from three waters round each. Its record lists a doubt.", "ωB97M-V": 136.3, "PBE0-D3(BJ)": 104.4, "r²SCAN-D4": 70.3, "LC-ωPBE-D3(BJ)": 156.0, "ωB97M-V in C-PCM": 147.2}, {"member": "GeH₂(SiH₃)–H", "note": "Oxidation in one step. Its zero leaves out the coming together of C₂H₄O₃ and HF from a dilute bath, whose free energy is +7 kJ/mol by ωB97M-V at 1 mol/L, from three waters round each. Its record lists a doubt.", "ωB97M-V": 130.7, "PBE0-D3(BJ)": 100.0, "r²SCAN-D4": 68.5, "LC-ωPBE-D3(BJ)": 148.2, "ωB97M-V in C-PCM": 136.1}, {"member": "GeH(SiH₃)₂–H", "note": "Oxidation in one step. Its zero leaves out the coming together of C₂H₄O₃ and HF from a dilute bath, whose free energy is +7 kJ/mol by ωB97M-V at 1 mol/L, from three waters round each. Its record lists a doubt.", "ωB97M-V": 127.3, "PBE0-D3(BJ)": 97.7, "r²SCAN-D4": 66.2, "LC-ωPBE-D3(BJ)": 144.2, "ωB97M-V in C-PCM": 134.4}, {"member": "Ge(SiH₃)₃–H", "note": "Oxidation in one step. Its zero leaves out the coming together of C₂H₄O₃ and HF from a dilute bath, whose free energy is +7 kJ/mol by ωB97M-V at 1 mol/L, from three waters round each. Its record lists a doubt.", "ωB97M-V": 127.3, "PBE0-D3(BJ)": 97.6, "r²SCAN-D4": 63.6, "LC-ωPBE-D3(BJ)": 145.3, "ωB97M-V in C-PCM": 137.4}], "agreement": {"margin": 4.0, "all methods": {"on_each_member's_sign": {"agree": 4, "disagree": 0}, "on_each_pair's_order": {"agree": 2, "disagree": 0, "too_close_to_tell": 4}}, "PBE0-D3(BJ) against ωB97M-V": {"on_each_member's_sign": {"agree": 4, "disagree": 0}, "on_each_pair's_order": {"agree": 3, "disagree": 0, "too_close_to_tell": 3}, "mean_difference": -30.5, "mean_absolute_difference_as_percent_of_the_mean_size": 23.4, "mean_absolute_difference_in_changes_between_members_as_percent_of_their_mean_size": 26.0}, "r²SCAN-D4 against ωB97M-V": {"on_each_member's_sign": {"agree": 4, "disagree": 0}, "on_each_pair's_order": {"agree": 2, "disagree": 0, "too_close_to_tell": 4}, "mean_difference": -63.2, "mean_absolute_difference_as_percent_of_the_mean_size": 48.5, "mean_absolute_difference_in_changes_between_members_as_percent_of_their_mean_size": 53.3}, "LC-ωPBE-D3(BJ) against ωB97M-V": {"on_each_member's_sign": {"agree": 4, "disagree": 0}, "on_each_pair's_order": {"agree": 3, "disagree": 0, "too_close_to_tell": 3}, "mean_difference": 18.0, "mean_absolute_difference_as_percent_of_the_mean_size": 13.8, "mean_absolute_difference_in_changes_between_members_as_percent_of_their_mean_size": 29.3}, "ωB97M-V in C-PCM against ωB97M-V": {"on_each_member's_sign": {"agree": 4, "disagree": 0}, "on_each_pair's_order": {"agree": 3, "disagree": 0, "too_close_to_tell": 3}, "mean_difference": 8.38, "mean_absolute_difference_as_percent_of_the_mean_size": 6.4, "mean_absolute_difference_in_changes_between_members_as_percent_of_their_mean_size": 64.1}}}, {"quantity": "the path's highest free energy above the separate reactants at 25 °C, in kJ/mol", "methods_and_checks": ["Each cluster is a free molecule, whose name gives the bond that breaks after a dash, or as atoms 1 and 2 of its SMILES, and one step's rate isn't a film's etch rate. The functionals' values are def2-TZVPD single points by PySCF 2.15.1, in SMD water unless another continuum is named, on B3LYP-D4's structures, which a learned potential proposed, and with B3LYP-D4's vibrations. Any CCSD(T) is Psi4 1.11's DLPNO, with MP2's correction to the basis limit and ωB97M-V's solvation. The separate reactants are the cluster alone, and the etchant with its waters, each at 1 mol/L but for water, which is pure. Every method's barrier is along the path whose top is the lowest found by ωB97M-V, though it may start from a minimum beside that path, and every method's highest free energy is on that same path, which needn't be the lowest by the other methods. These calculations missed their check against measurements. ωB97M-V's barriers are 13 kJ/mol (17%) off on average for molecules in water, and order 49 of 53 clearly different pairs rightly, but its differences are about as far off as the measured ones are large. Against films' etch rates it's 27 kJ/mol (30%) off for Si, Ge and their compounds, and 44 (54%) too low for metals' oxides. It orders only 24 of 35 clear pairs of films rightly, and wrongly makes nitride faster than silica in dilute HF, and Ge slower than Si in H₂O₂.", "In our oxidations by peroxides, ωB97M-V is on average 14 kJ/mol (about 12% of the barrier) above CCSD(T) at 100 highest saddles whose O–O is over 1.7 Å, by up to 49, but on average level with it at 292 shorter ones. So a barrier with a long O–O is probably too high, and its choice between two mechanisms with unlike O–O lengths is unreliable.", "The products' complex is the lowest oxidised form that was found, which may lie further steps beyond the last saddle.", "The etchant's parts start together, and the cost of bringing them together from a dilute bath is left out."], "members": [{"member": "GeH₃–H", "ωB97M-V": 136.3, "PBE0-D3(BJ)": 104.4, "r²SCAN-D4": 70.3, "LC-ωPBE-D3(BJ)": 156.0, "ωB97M-V in C-PCM": 147.2}, {"member": "GeH₂(SiH₃)–H", "ωB97M-V": 130.7, "PBE0-D3(BJ)": 100.0, "r²SCAN-D4": 68.5, "LC-ωPBE-D3(BJ)": 148.2, "ωB97M-V in C-PCM": 136.1}, {"member": "GeH(SiH₃)₂–H", "ωB97M-V": 127.3, "PBE0-D3(BJ)": 97.7, "r²SCAN-D4": 66.2, "LC-ωPBE-D3(BJ)": 144.2, "ωB97M-V in C-PCM": 134.4}, {"member": "Ge(SiH₃)₃–H", "ωB97M-V": 127.3, "PBE0-D3(BJ)": 97.6, "r²SCAN-D4": 63.6, "LC-ωPBE-D3(BJ)": 145.3, "ωB97M-V in C-PCM": 137.4}], "agreement": {"margin": 4.0, "all methods": {"on_each_member's_sign": {"agree": 4, "disagree": 0}, "on_each_pair's_order": {"agree": 2, "disagree": 0, "too_close_to_tell": 4}}, "PBE0-D3(BJ) against ωB97M-V": {"on_each_member's_sign": {"agree": 4, "disagree": 0}, "on_each_pair's_order": {"agree": 3, "disagree": 0, "too_close_to_tell": 3}, "mean_difference": -30.5, "mean_absolute_difference_as_percent_of_the_mean_size": 23.4, "mean_absolute_difference_in_changes_between_members_as_percent_of_their_mean_size": 26.0}, "r²SCAN-D4 against ωB97M-V": {"on_each_member's_sign": {"agree": 4, "disagree": 0}, "on_each_pair's_order": {"agree": 2, "disagree": 0, "too_close_to_tell": 4}, "mean_difference": -63.2, "mean_absolute_difference_as_percent_of_the_mean_size": 48.5, "mean_absolute_difference_in_changes_between_members_as_percent_of_their_mean_size": 53.3}, "LC-ωPBE-D3(BJ) against ωB97M-V": {"on_each_member's_sign": {"agree": 4, "disagree": 0}, "on_each_pair's_order": {"agree": 3, "disagree": 0, "too_close_to_tell": 3}, "mean_difference": 18.0, "mean_absolute_difference_as_percent_of_the_mean_size": 13.8, "mean_absolute_difference_in_changes_between_members_as_percent_of_their_mean_size": 29.3}, "ωB97M-V in C-PCM against ωB97M-V": {"on_each_member's_sign": {"agree": 4, "disagree": 0}, "on_each_pair's_order": {"agree": 3, "disagree": 0, "too_close_to_tell": 3}, "mean_difference": 8.38, "mean_absolute_difference_as_percent_of_the_mean_size": 6.4, "mean_absolute_difference_in_changes_between_members_as_percent_of_their_mean_size": 64.1}}}]}